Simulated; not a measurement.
{"material": "Fm-3m Ir(100) on F-43m ZnTe(100)", "family": "metals on semiconductors and insulators", "design": {"substrate": "ZnTe", "film": "Ir", "fit": 1}, "method": "One abrupt interface between two stoichiometric slabs in vacuum, at 0 K, with the film strained to the substrate. Indices are on the axes of each space group's standard setting. Each crystal was relaxed beforehand in r²SCAN+rVV10 in VASP. The learned potential PET-MAD ranked its faces and endings, and with D3 chose the arrangement, and but for magnetic metals and some other magnets set the film's thinning and inner displacements and each slab's far face, which DFT holds as they are. r²SCAN+rVV10 in our DFT code (PAW, 480 eV, dipole correction) relaxed up to 6 Å on each side of the interface, and the same atoms of each slab alone, for up to three pairs of endings. The values are those of the pair with the highest work of separation less the cost of its two cuts, which is the potential's less what the bare slabs gain in DFT. Band edges are those of the unstrained bulk crystals in HSE06, plus any spin–orbit shift from r²SCAN in VASP, lined up by the atoms' potentials in each slab's middle, and followed to the interface along any field there.", "check_against_measurements": {"summary": "The barriers were compared with published measurements on 249 pairs, whatever face was measured and with a pair's two barriers related by its measured gap, and were 0.45 eV off for electrons and 0.53 for holes (root mean square), with the largest misses on wide gaps. Their differences between two substrates under one metal beat predicting none, though for electrons only narrowly without the gaps of over 5 eV, but those between two metals on one substrate didn't: they were 0.44 eV off against 0.38, though 70% of those measured at 0.2 eV or more had the right sign. The works were compared with those of 62 pairs, mostly from liquid drops on ceramics or glass and then raised by 28% (the median by which the solid metals' calculated surface energies exceed their liquids' measured surface tensions), and were 0.76 J/m² too high on average, most of all on nitrides, SiC and diamond, and their differences were worse than predicting none (1.04 against 0.54 J/m²). The dipole is unchecked. Where two metals' barriers were calculated to differ by 0.65 eV or more, the measured difference was typically a third of that, so a ranking of metals is the calculation's, and may not hold in real contacts. The 25 electron barriers that were calculated at 0.6 eV or less, with 1.5 eV or more for holes, were 0.5 eV too low on average. About a fifth of the library was added after this comparison: most of its magnets, ordered alloys and semimetals, every crystal of over 24 atoms, and those with Pr, Nd or a noble gas. Eleven electron barriers with those metals, seven of them Cr's, were then 0.77 eV off, or 0.43 without Cr on BN, which was 2.2 eV too low. Three more were stopped unfinished.", "properties": {"electron barrier": {"bar": "missed, with an error in a change of substrate of 0.63 eV, against a bar of 0.40 and 1.31 for predicting no change", "least_change_taken_as_resolved": "0.65 eV"}, "hole barrier": {"bar": "missed, with an error in a change of substrate of 0.80 eV, against a bar of 0.40 and 1.71 for predicting no change", "least_change_taken_as_resolved": "0.8 eV"}}, "failed": {"a barrier's change between two metals on one substrate": "an error of 0.44 eV, against a bar of 0.40 and 0.38 for predicting no change", "work of separation": "an error in a change of 1.04 J/m², against a bar of 0.45 and 0.54 for predicting no change"}}, "known_limit": "Against measurements of liquid metals on crystals with a gap, this method's works of separation did worse than predicting no change. They are those of ideal, clean faces, and can be many times the measured ones, above all on diamond, SiC and nitrides. Our DFT code often warns that a k-mesh, which is shifted off Γ, lacks the crystal's symmetry. For 107 bulk crystals with that warning, the HSE06 gaps were within 0.1 eV of VASP's. Its effect on the slabs is untested.", "warnings": ["Nothing tests how far the two crystals would react in time, or whether this interface could be grown. Other faces, endings or oxygen contents can give very different values."], "caution": "Some of these results are doubtful; see the notes after them.", "substrate": {"formula": "ZnTe", "space_group": "F-43m", "lattice_lengths_A": [6.085, 6.085, 6.085], "face": "(100)", "cells_in_the_ending": 2, "outer_planes_before_relaxing": "Te, Zn₂ at 1.5 Å", "on_the_relaxed_bare_face": "each element's outermost atom lies at a depth of 0.0 Å for Te and 1.9 Å for Zn", "hse06_gap_eV": 2.03, "r2scan_rvv10_gap_without_spin_orbit_coupling_eV": 1.83, "spin_orbit_coupling_included": true, "bare_ionisation_energy_eV": 6.17, "bare_electron_affinity_eV": 4.14}, "film": {"formula": "Ir", "space_group": "Fm-3m", "lattice_lengths_A": [3.833, 3.833, 3.833], "face": "(100)", "cells_in_the_ending": 1, "outer_planes_before_relaxing": "Ir, Ir at 1.9 Å", "note": "The lattice lengths are the unstrained crystal's, and the bare levels the strained film's.", "bare_work_function_eV": 5.73}, "fit": "5 cells of Ir(100) on 2 of ZnTe(100), with [031] along [001], in 37.0 Å² and 59 atoms; the film is strained by +0.4% and +0.4% in the plane and −0.3% along its normal", "values": {"electron_barrier_eV": 1.88, "hole_barrier_eV": 0.15, "work_of_separation_J_per_m2": 2.93, "shortest_distance_across_A": 2.53, "interface_dipole_eV": -0.29}, "standard_errors": {}, "definitions": {"electron_barrier_eV": "The substrate's conduction edge less the Fermi level.", "hole_barrier_eV": "The Fermi level less the substrate's valence edge.", "work_of_separation_J_per_m2": "The energy to part the interface into two relaxed slabs, with the film still strained.", "shortest_distance_across_A": "The shortest distance between an atom of the substrate and one of the film.", "interface_dipole_eV": "How far joining raises the film's levels against the substrate's, from where a common vacuum level puts them."}, "search": ["the learned potential PET-MAD, with D3's dispersion, relaxed 32 placings of 2 pairs of endings, and has a work of separation of 2.65 J/m² for this one", "ZnTe(100) is made neutral by a partly filled outer plane, and ends, before relaxing and in 2 cells of its face, in Te, Zn₂ at 1.5 Å"], "other_endings": ["in the same DFT with ZnTe ending in Zn, Te₂ at 1.5 Å, which ranks 0.53 J/m² behind: electron barrier 1.10 eV, hole barrier 0.94 eV, dipole +1.48 eV and work of separation 2.17 J/m², with a bare ionisation energy of 5.19 eV for ZnTe and Ir–Zn nearest across (its joined cell's furthest atom, of Zn, moved 1.52 Å; less sure, for a rearranged joined cell and a rearranged bare slab)"], "bonding": "shortest distance across 2.53 Å (Ir–Zn, the film's atom first); contacts within 1.17 times their covalent radii and 0.7 Å of both atoms' shortest: Ir–Zn 16.2 per nm² at 2.53–2.81 Å, Ir–Te 10.8 per nm² at 2.63–2.69 Å", "structure": {"cell_A": [[4.303, 4.303, 0.0], [-4.303, 4.303, 0.0], [0.0, 0.0, 44.8]], "symbols": "Te Zn Zn Te Te Zn Zn Te Te Zn Zn Te Te Zn Zn Te Te Zn Zn Te Te Zn Zn Te Ir Ir Ir Ir Ir Ir Ir Ir Ir Ir Ir Ir Ir Ir Ir Ir Ir Ir Ir Ir Ir Ir Ir Ir Ir Ir Ir Ir Ir Ir Ir Ir Ir Ir Ir", "substrate_atoms": 24, "positions_from_the_learned_potential_A": [[0.01, 6.44, 7.07], [-1.57, 6.46, 8.99], [1.58, 6.46, 9.0], [-2.15, 4.31, 10.39], [2.15, 4.31, 10.39], [-0.0, 0.02, 11.93], [0.0, 4.28, 11.93], [0.0, 6.45, 13.44], [0.0, 2.15, 13.44], [2.15, 2.15, 14.96], [-2.15, 2.15, 14.96], [-2.15, 4.3, 16.48], [2.15, 4.3, 16.48], [-4.3, 4.3, 18.0], [0.0, 4.3, 18.0], [0.0, 6.45, 19.53], [0.0, 2.15, 19.53], [-2.19, 6.39, 21.06], [-2.14, 2.21, 21.03], [-2.07, 4.28, 22.6], [2.3, 4.31, 22.54], [0.14, 7.94, 24.15], [0.86, 5.18, 24.55], [0.0, 2.35, 24.58], [1.75, 3.26, 37.73], [-1.7, 5.85, 35.92], [1.74, 3.27, 33.99], [-1.7, 5.85, 32.07], [1.74, 3.27, 30.16], [-1.69, 5.85, 28.22], [1.77, 3.28, 26.36], [0.02, 6.71, 37.73], [0.88, 4.99, 35.92], [0.02, 6.71, 33.99], [0.88, 4.99, 32.07], [0.02, 6.71, 30.15], [0.87, 4.98, 28.24], [0.01, 6.72, 26.35], [-3.42, 4.99, 37.73], [-2.56, 3.27, 35.92], [-3.42, 4.99, 33.99], [-2.56, 3.27, 32.07], [-3.42, 5.0, 30.15], [-2.57, 3.25, 28.24], [-3.41, 4.96, 26.38], [-0.84, 4.12, 37.73], [0.02, 2.4, 35.92], [-0.84, 4.13, 33.99], [0.02, 2.41, 32.07], [-0.85, 4.12, 30.15], [0.03, 2.42, 28.24], [-0.86, 4.15, 26.37], [2.61, 5.85, 37.73], [3.46, 4.13, 35.92], [2.6, 5.85, 33.99], [3.46, 4.13, 32.07], [2.61, 5.84, 30.15], [3.47, 4.12, 28.23], [2.59, 5.84, 26.4]], "relaxed_positions_A": [[0.01, 6.44, 7.07], [-1.57, 6.46, 8.99], [1.58, 6.46, 9.0], [-2.15, 4.31, 10.39], [2.15, 4.31, 10.39], [-0.0, 0.02, 11.93], [0.0, 4.28, 11.93], [0.0, 6.45, 13.44], [0.0, 2.15, 13.44], [2.15, 2.15, 14.96], [-2.15, 2.15, 14.96], [-2.15, 4.3, 16.48], [2.15, 4.3, 16.48], [-4.3, 4.3, 18.0], [0.0, 4.3, 18.0], [0.0, 6.45, 19.53], [0.0, 2.15, 19.53], [-2.19, 6.39, 21.05], [-2.13, 2.21, 21.03], [-2.06, 4.28, 22.59], [2.31, 4.32, 22.53], [0.16, 7.95, 24.15], [0.87, 5.19, 24.55], [0.0, 2.35, 24.59], [1.75, 3.26, 37.75], [-1.7, 5.84, 35.93], [1.74, 3.26, 34.01], [-1.7, 5.85, 32.08], [1.74, 3.27, 30.17], [-1.7, 5.84, 28.24], [1.76, 3.27, 26.4], [0.02, 6.7, 37.75], [0.88, 4.98, 35.93], [0.02, 6.71, 34.01], [0.88, 4.99, 32.08], [0.02, 6.71, 30.16], [0.88, 4.99, 28.25], [0.01, 6.72, 26.36], [-3.42, 4.98, 37.75], [-2.56, 3.26, 35.93], [-3.42, 4.99, 34.01], [-2.56, 3.27, 32.08], [-3.42, 4.99, 30.17], [-2.57, 3.27, 28.25], [-3.42, 4.96, 26.4], [-0.84, 4.12, 37.75], [0.02, 2.4, 35.93], [-0.84, 4.12, 34.01], [0.02, 2.4, 32.08], [-0.85, 4.13, 30.17], [0.02, 2.41, 28.27], [-0.85, 4.15, 26.4], [2.61, 5.84, 37.75], [3.46, 4.12, 35.93], [2.6, 5.85, 34.01], [3.46, 4.13, 32.08], [2.6, 5.84, 30.17], [3.46, 4.12, 28.25], [2.59, 5.84, 26.42]], "largest_force_eV_per_A": 0.052}, "notes_on_the_results": {"warnings": ["The slab of ZnTe carries a field, by which its levels are put 0.17 eV higher at the interface than in its middle. The values are less sure for that.", "ZnTe's bare levels, and so the dipole, are those of its partly filled plane, and may be far from a real surface's. So may the line-up, where the crystals hardly bond.", "The joined cell has rearranged, moving an atom of Zn in ZnTe by 1.3 Å, and another search could end elsewhere."]}, "run_times": ["structure search with the learned potential PET-MAD and D3 (59 atoms): 128 s on 16 vCPUs (Intel Xeon).", "r²SCAN+rVV10 potentials and edges of a bulk crystal in our DFT code (2 atoms): 4 s on 16 vCPUs (AMD EPYC).", "HSE06 band edges of a bulk crystal in our DFT code (2 atoms): 26 s on 16 vCPUs (Intel Xeon).", "r²SCAN+rVV10 relaxation of a slab in our DFT code, 5 runs (24 to 59 atoms): 31 to 174 s each on 16 vCPUs (AMD EPYC).", "r²SCAN+rVV10 single point of a slab in our DFT code, 5 runs (24 to 59 atoms): 36 to 150 s each on 16 vCPUs (AMD EPYC, Intel Xeon)."]}